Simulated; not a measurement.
{"material": "amorphous Ge₂₂Si₁₆As₁₁S₄₃.₄Se₇.₇", "family": "chalcogenide glasses", "design": {"Ge": 22, "As": 11, "Sb": 0, "Si": 16, "Ga": 0, "chalcogens": {"S": 85, "Se": 15}}, "nominal_atomic_percent": {"Ge": 22, "Si": 16, "As": 11, "S": 43.35, "Se": 7.65}, "method": "One small cell of this glass, which a learned potential quenched from the melt. r²SCAN-D3 in the DFT code relaxed the atoms without spin, in a cell whose volume the potential had set, and HSE06 was run on the result. A gap lies between a cell's highest filled and lowest empty levels at Γ. The gap without tail states leaves about four orbitals per hundred atoms out of each band. The formation energy is from the elements' crystals, with no correction. The quench is many orders of magnitude faster than any real melt's, and the glass has no hydrogen or pores, so a deposited film may be denser or lighter. This composition may crystallise or unmix when it is really melted. In tests r²SCAN-D3 lowered the potential's resting cells by 20 to 75 meV/atom, so the potential's structures are approximate.", "check_against_measurements": "None of these values has been checked against measurements.", "atoms_in_the_cell": {"As": 8, "Ge": 18, "S": 35, "Se": 7, "Si": 13}, "shows_crystalline_order": false, "formation_energy_ev_per_atom": -0.346, "r2scan_gap_ev": 1.396, "r2scan_gap_without_tail_states_ev": 2.248, "hse06_gap_ev": 1.841, "hse06_gap_without_tail_states_ev": 2.738, "relaxation": {"converged": true, "steps": 16, "energy_change_ev": -1.444, "largest_force_left_ev_per_angstrom": 0.039}, "structure_from_the_learned_potential": {"cubic_cell_side_angstrom": 13.096, "positions_angstrom": {"As": [[0.119, 10.006, 0.285], [0.515, 6.449, 12.525], [0.467, 3.857, 12.785], [12.334, 3.131, 8.912], [1.487, 7.516, 10.428], [13.085, 10.392, 10.923], [11.731, 8.0, 0.054], [3.412, 8.732, 11.331]], "Ge": [[2.543, 5.364, 9.839], [9.119, 11.649, 4.871], [8.482, 6.734, 1.172], [8.262, 3.948, 4.008], [4.242, 6.867, 6.346], [2.657, 11.131, 10.739], [2.36, 8.948, 0.415], [1.986, 12.881, 7.488], [10.706, 8.257, 5.339], [12.528, 0.189, 4.99], [1.461, 6.028, 4.522], [1.169, 3.462, 10.434], [4.984, 8.188, 2.614], [12.397, 12.738, 10.874], [10.448, 11.754, 1.557], [12.906, 0.72, 8.714], [1.896, 10.965, 4.17], [2.83, 5.191, 7.441]], "S": [[8.882, 2.676, 8.187], [9.345, 9.781, 10.789], [11.073, 7.521, 9.237], [6.443, 6.305, 6.124], [2.696, 10.924, 8.486], [4.438, 3.866, 1.109], [8.162, 11.607, 2.605], [6.235, 9.384, 4.198], [2.107, 3.141, 6.695], [7.267, 5.312, 12.674], [6.954, 5.777, 2.891], [11.34, 3.449, 12.54], [4.564, 0.275, 1.771], [12.156, 3.573, 5.132], [3.775, 10.074, 1.685], [9.582, 8.385, 3.154], [4.317, 2.342, 4.249], [0.592, 11.542, 6.115], [9.814, 6.138, 5.841], [7.012, 8.664, 0.996], [9.073, 0.927, 5.017], [4.769, 8.411, 7.941], [2.794, 1.83, 10.366], [2.927, 7.895, 4.789], [2.02, 6.828, 1.056], [10.502, 1.024, 1.754], [4.561, 4.861, 10.704], [0.662, 6.095, 6.955], [7.394, 12.919, 7.929], [12.416, 7.027, 3.855], [10.18, 4.504, 2.763], [6.337, 1.85, 10.7], [8.271, 9.111, 7.439], [0.243, 0.575, 12.715], [10.302, 0.204, 11.487]], "Se": [[11.006, 12.717, 7.61], [3.963, 11.981, 5.192], [7.415, 2.44, 1.995], [7.509, 6.707, 9.696], [1.346, 0.176, 3.065], [5.21, 2.797, 7.673], [11.432, 11.321, 3.846]], "Si": [[11.152, 5.378, 4.424], [9.063, 8.297, 9.263], [6.988, 1.776, 8.663], [3.537, 0.446, 3.645], [11.247, 8.816, 10.935], [11.355, 1.338, 12.963], [6.731, 7.635, 7.756], [4.628, 2.871, 9.898], [7.798, 9.481, 2.816], [9.12, 0.828, 7.131], [5.119, 2.233, 2.287], [0.188, 3.975, 6.903], [6.472, 4.442, 1.278]]}}, "structure_relaxed_by_dft": {"cubic_cell_side_angstrom": 13.096, "positions_angstrom": {"As": [[0.045, 10.36, 0.175], [0.407, 6.633, 12.383], [0.446, 3.247, 12.66], [12.174, 3.291, 8.831], [1.552, 7.642, 10.364], [13.085, 10.739, 10.83], [11.769, 8.306, 12.983], [3.402, 8.918, 11.276]], "Ge": [[2.526, 5.418, 9.927], [9.113, 11.628, 5.06], [8.57, 6.757, 1.099], [8.285, 4.131, 4.055], [4.234, 6.851, 6.352], [2.629, 11.31, 10.6], [2.286, 9.188, 0.299], [2.53, 12.805, 7.165], [10.635, 8.257, 5.313], [12.723, 13.083, 5.262], [1.445, 6.035, 4.457], [1.075, 3.459, 10.273], [4.993, 8.236, 2.249], [12.295, 0.011, 10.644], [10.433, 11.692, 1.787], [12.876, 0.871, 8.313], [1.83, 10.734, 4.229], [2.738, 5.266, 7.498]], "S": [[8.724, 2.575, 8.382], [9.21, 9.777, 10.66], [11.23, 7.78, 9.127], [6.323, 6.049, 6.083], [3.335, 11.099, 8.502], [4.517, 3.841, 1.104], [8.143, 11.709, 2.801], [6.135, 9.207, 4.099], [2.159, 3.247, 6.666], [7.486, 5.122, 12.62], [6.991, 5.803, 2.758], [11.286, 3.41, 12.616], [4.474, 0.273, 1.672], [12.259, 3.541, 5.047], [3.631, 10.165, 1.748], [9.573, 8.518, 3.161], [4.262, 2.244, 4.248], [0.781, 11.354, 6.366], [9.9, 6.016, 5.884], [7.112, 8.864, 0.91], [9.06, 0.88, 5.312], [4.857, 8.268, 7.97], [2.649, 1.79, 10.363], [2.994, 7.863, 4.799], [1.819, 7.048, 0.937], [10.696, 0.949, 2.009], [4.496, 4.826, 10.792], [0.671, 6.161, 6.881], [7.229, 12.785, 8.158], [12.41, 6.998, 3.813], [10.197, 4.511, 2.722], [6.138, 1.76, 10.881], [8.258, 8.944, 7.29], [0.269, 0.863, 12.732], [10.256, 0.156, 11.679]], "Se": [[10.795, 12.511, 8.037], [4.046, 11.794, 5.068], [7.406, 2.383, 2.082], [7.755, 6.503, 9.51], [1.297, 0.051, 3.157], [5.11, 2.695, 7.826], [11.491, 11.246, 4.069]], "Si": [[11.195, 5.298, 4.395], [9.137, 8.269, 9.137], [6.854, 1.657, 8.86], [3.51, 0.332, 3.603], [11.258, 9.143, 10.795], [11.238, 1.327, 0.044], [6.779, 7.406, 7.668], [4.492, 2.831, 10.02], [7.749, 9.563, 2.831], [9.002, 0.68, 7.42], [5.11, 2.187, 2.305], [0.174, 4.02, 6.865], [6.585, 4.383, 1.194]]}}, "run_times": ["a learned potential's quench at 0.5 K/ps in LAMMPS, 4 melts to a run, 4 runs (399 to 401 atoms): 6,349 to 7,077 s each on 4 vCPUs (AMD EPYC).", "a learned potential's quench of 6 small cells in LAMMPS (78 atoms): 237 s on 4 vCPUs (AMD EPYC).", "r²SCAN-D3 relaxation, 6 runs (78 to 83 atoms): 43 to 391 s each on 16 vCPUs (AMD EPYC, Intel Xeon).", "r²SCAN-D3 single point, 6 runs (78 to 83 atoms): 9 to 33 s each on 16 vCPUs (AMD EPYC, Intel Xeon).", "HSE06 single point, 6 runs (78 to 83 atoms): 19 to 66 s each on 16 vCPUs (AMD EPYC, Intel Xeon)."]}